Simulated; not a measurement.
{"property": "local vibrational modes of a defect", "host": "polar orthorhombic HfO₂", "formula": "HfO2", "defect": "C on a site of O paired with Si on a site of Hf", "symbol": "C_O–Si_Hf", "charge": "+4", "space_group_of_the_host": "Pca2_1", "series": ["Local modes of C on a site of O paired with another defect, in polar orthorhombic HfO₂", "Local modes of C_O–Si_Hf in polar orthorhombic HfO₂, by charge", "Local modes of C_O–Si_Hf(+4) across hosts"], "method": "Every value is calculated by DFT, and not measured, in the plane-wave PAW program VASP 6.6.1, and is in the meta-GGA r²SCAN unless it's under another method's name. The cell has 96 sites, on the lattice of r²SCAN in our DFT code, with one mean-value k-point, a cutoff of 500 eV and the PAW files C_GW_new, Hf_sv_GW, O_GW_new and Si. Its charge has a uniform background, and its forces no correction for that. Each run began with a rough one in PBEsol, from neutral atoms, whose mismatch in charge can set off a BRMIX warning there. The form and spin that it starts from were the lowest at this charge in HSE06, in a search of many sites, shapes and spins in our DFT code, on an earlier build, in which this charge is stable for some Fermi levels. That leaves out states whose carrier spreads into the host's bands. Such a search misses a lower form in about 4% of cases. r²SCAN relaxed that start, and moved each light atom (C#2 and Si#1) by ±0.02 Å along three axes. The other force constants began as the perfect supercell's in r²SCAN, with guessed springs for new bonds. Those that a local mode needs were then calculated, by further moves along it, until at least 95% of it lay along calculated moves. That analysis is by our own code. To compare methods, the screened hybrid HSE06 and the GGAs PBEsol and RPBE were each set to relax the defect in that cell, and to move it there along the highest of those modes, up to three (only the highest of a degenerate set), allowing for a small change in their shape. All keep that one lattice. Each method's own would change its values. There is no dispersion term, spin–orbit coupling, temperature or zero-point expansion of the lattice.", "lab_check": "For modes of heavier atoms, r²SCAN passed a check against 45 measured lines in semiconductors, with none in an oxide. It found no mode for one. Its harmonic values of the rest were 2.0% off on average and 9% at worst, and its changes between defects in one host were 8% off, with the right sign in 269 of the 270 that were over 3%. HSE06 was about 2% off, and PBEsol and RPBE 3 to 4% too low. Over both H and heavier atoms, 45 isotope shifts were 4.6% off. Most of the measured lines were read in abstracts, reviews and tables, and no mode in a gap of the host's bands was among them.", "known_error": "In 95 defects in oxides, nitrides and other crystals with wide gaps, a cell of about twice this size changed local modes by 0.5% on average and 2.6% at most, but for one that relaxed otherwise. A 2×2×2 k-mesh changed those of about 120 defects by 0.2% on average and 3% at most. Harder PAW files at 950 eV changed 115 defects' modes by 0.5% on average and 7% at most. Moving every atom changed three defects' by at most 0.2%. A mode near a band's edge can count as local in one cell and not in another, and one can be missed if it's weakly localised, above all in a gap, or if it lies mostly on a displaced neighbour. Under 1,000 cm⁻¹ HSE06's values, which come from its forces, are now and then rough. ", "definitions": "A local mode here lies outside the perfect crystal's phonon bands (over 1% above their top, or in a gap and 2.5% clear of them), and has at least 30% of its kinetic energy on the light atoms and their neighbours. The defect's other atoms may have modes of their own, which are given apart, and only where they were calculated and lie over 2% above the bands. The point group is that of the atoms within about 3 Å of the defect, to 0.05 Å. Modes that it makes degenerate are given as one, at their mean, since the cell's shape and its k-points can split them, and can lower the point group too. Wavenumbers are harmonic unless they're called anharmonic, and are for each element's commonest isotope. Whether a mode shows in infrared absorption or Raman scattering isn't calculated. A light atom's force constants and own wavenumbers are with every other atom held, along its three principal axes, and aren't lines of a spectrum. Its quartiles are those of the wavenumbers among which its kinetic energy along that axis is shared once all atoms move. Inside the host's bands these are rough, since they rest mostly on the perfect crystal's force constants, and are no sharp lines. A small v is a vacancy.", "structure_in_r²SCAN": {"shape": "One Si lies 0.83 Å from a 7-fold site of Hf, with 4 O at 1.66 to 1.87 Å, 1 C at 1.86 Å and 1 Hf at 2.90 Å. One C lies between the sites, with 2 O at 1.28 Å and 1 Si at 1.86 Å. A 4-fold site of O is empty, 2.58 Å from the Si and 2.20 Å from the C. Those two atoms are 1.86 Å apart. Of the host's other atoms, these have drawn together: Hf–O from 3.25 to 2.44 Å and Hf–O from 3.25 to 2.45 Å.", "point_group": "C1", "atoms_Å": {"Si#1": "0.000 0.000 0.000", "C#2": "-1.673 -0.299 -0.752", "O#3": "-2.493 0.600 -1.144", "O#4": "-1.818 -1.517 -1.115", "O#5": "1.023 -0.998 -0.835", "O#6": "0.574 1.205 1.010", "O#7": "-0.162 -1.020 1.417", "O#8": "0.266 1.224 -1.390", "Hf#9": "1.638 -0.124 2.388"}, "largest_force_left_eV/Å": 0.007}, "electrons_in_r²SCAN": {"net_spin_μB": 0, "least_gap_within_one_spin_at_the_k_point_eV": 3.8, "energies_of_other_net_spins_above_it_unrelaxed_eV": {"2 μB": 3.41}}, "top_of_the_host's_phonon_bands_in_r²SCAN": "786 cm⁻¹, from the force constants of a perfect cell of 144 sites. Those lack the long-range field of the longest longitudinal optical waves, which may lie higher, or in a gap. Without that field a gap among the optical bands can also close, and a mode in it then isn't listed.", "local_modes": [{"r²SCAN_wavenumber_cm⁻¹": 1438, "degeneracy": 1, "lies": "83% above the host's phonon bands", "motion": "It mainly stretches O#3–C#2.", "shares_of_its_kinetic_energy": {"C#2": 0.65, "O#3": 0.3, "O#4": 0.03, "Si#1": 0.02}, "moves_for_a_longest_of_1": {"Si#1": "-0.11 -0.02 -0.04", "C#2": "0.83 -0.29 0.48", "O#3": "-0.42 0.36 -0.22", "O#4": "-0.08 -0.15 -0.08"}, "changes_of_bonds_with_those_moves": {"C#2–O#3": 1.47, "C#2–O#4": 0.13, "Si#1–C#2": -1.01, "Si#1–O#6": 0.11}, "isotopes_in_r²SCAN": [{"change": "¹³C in place of ¹²C at C#2", "wavenumber_cm⁻¹": 1402, "shift_cm⁻¹": -35.9}, {"change": "³⁰Si in place of ²⁸Si at Si#1", "wavenumber_cm⁻¹": 1437, "shift_cm⁻¹": -1.0}, {"change": "¹⁸O in place of ¹⁶O at O#3", "wavenumber_cm⁻¹": 1416, "shift_cm⁻¹": -21.8}], "by_method_cm⁻¹": {"r²SCAN": 1438, "HSE06": 1498, "PBEsol": 1425, "RPBE": 1413}, "methods'_range_as_%_of_their_mean": 5.9}, {"r²SCAN_wavenumber_cm⁻¹": 1403, "degeneracy": 1, "lies": "78% above the host's phonon bands", "motion": "It mainly stretches O#4–C#2.", "shares_of_its_kinetic_energy": {"C#2": 0.66, "O#4": 0.31}, "moves_for_a_longest_of_1": {"Si#1": "-0.05 0.01 -0.02", "C#2": "0.13 0.96 0.25", "O#3": "0.07 -0.13 0.01", "O#4": "-0.11 -0.56 -0.19"}, "changes_of_bonds_with_those_moves": {"C#2–O#3": -0.65, "C#2–O#4": 1.6, "Si#1–C#2": -0.42}, "isotopes_in_r²SCAN": [{"change": "¹³C in place of ¹²C at C#2", "wavenumber_cm⁻¹": 1367, "shift_cm⁻¹": -35.9}, {"change": "¹⁸O in place of ¹⁶O at O#4", "wavenumber_cm⁻¹": 1378, "shift_cm⁻¹": -25.2}], "by_method_cm⁻¹": {"r²SCAN": 1403, "HSE06": 1446, "PBEsol": 1384, "RPBE": 1394}, "methods'_range_as_%_of_their_mean": 4.4}, {"r²SCAN_wavenumber_cm⁻¹": 904, "degeneracy": 1, "lies": "15% above the host's phonon bands", "shares_of_its_kinetic_energy": {"O#5": 0.47, "Si#1": 0.35, "O#6": 0.1}, "moves_for_a_longest_of_1": {"Si#1": "-0.13 0.48 0.42", "C#2": "-0.08 -0.07 -0.05", "O#3": "-0.05 0.11 0.00", "O#4": "0.00 -0.10 -0.02", "O#5": "0.61 -0.71 -0.35", "O#6": "-0.15 -0.35 -0.27", "O#8": "-0.03 0.08 -0.08"}, "changes_of_bonds_with_those_moves": {"Si#1–C#2": 0.23, "Si#1–O#5": 1.56, "Si#1–O#6": -1.02, "Si#1–O#8": 0.12, "Si#1–Hf#9": -0.25}, "isotopes_in_r²SCAN": [{"change": "³⁰Si in place of ²⁸Si at Si#1", "wavenumber_cm⁻¹": 894, "shift_cm⁻¹": -10.1}, {"change": "¹⁸O in place of ¹⁶O at O#5", "wavenumber_cm⁻¹": 890, "shift_cm⁻¹": -14.0}], "by_method_cm⁻¹": {"r²SCAN": 904, "HSE06": 914, "PBEsol": 876, "RPBE": 888}, "methods'_range_as_%_of_their_mean": 4.2}, {"r²SCAN_wavenumber_cm⁻¹": 881, "degeneracy": 1, "lies": "12% above the host's phonon bands", "shares_of_its_kinetic_energy": {"Si#1": 0.24, "O#3": 0.21, "O#4": 0.19, "O#6": 0.12, "O#5": 0.12, "C#2": 0.07, "O#7": 0.02}, "moves_for_a_longest_of_1": {"Si#1": "0.74 0.12 0.30", "C#2": "-0.63 -0.21 -0.19", "O#3": "-0.35 0.93 -0.07", "O#4": "0.23 -0.91 -0.11", "O#5": "-0.50 0.51 0.21", "O#6": "-0.34 -0.53 -0.43", "O#7": "-0.01 0.21 -0.23", "O#8": "-0.04 -0.14 0.12"}, "changes_of_bonds_with_those_moves": {"C#2–O#3": 0.59, "C#2–O#4": 0.54, "Si#1–C#2": 1.48, "Si#1–O#5": -0.96, "Si#1–O#6": -1.28, "Si#1–O#7": -0.4, "Si#1–O#8": -0.15, "Si#1–Hf#9": -0.66}, "isotopes_in_r²SCAN": [{"change": "¹³C in place of ¹²C at C#2", "wavenumber_cm⁻¹": 878, "shift_cm⁻¹": -2.6}, {"change": "³⁰Si in place of ²⁸Si at Si#1", "wavenumber_cm⁻¹": 874, "shift_cm⁻¹": -6.8}]}, {"r²SCAN_wavenumber_cm⁻¹": 813, "degeneracy": 1, "lies": "3% above the host's phonon bands, but so near them that the longest longitudinal optical waves, which the cell lacks, may reach it", "shares_of_its_kinetic_energy": {"O#6": 0.31, "O#3": 0.14, "O#4": 0.12, "C#2": 0.11, "O#7": 0.1, "O#5": 0.08, "Si#1": 0.03, "O#8": 0.03}, "moves_for_a_longest_of_1": {"Si#1": "-0.05 -0.15 -0.18", "C#2": "-0.62 -0.20 -0.24", "O#3": "-0.12 0.67 0.03", "O#4": "0.27 -0.57 -0.03", "O#5": "0.32 -0.39 -0.13", "O#6": "0.39 0.78 0.50", "O#7": "-0.17 -0.43 0.34", "O#8": "-0.03 0.23 -0.22"}, "changes_of_bonds_with_those_moves": {"C#2–O#3": 0.2, "C#2–O#4": 0.2, "Si#1–C#2": 0.55, "Si#1–O#5": 0.34, "Si#1–O#6": 1.23, "Si#1–O#7": 0.59, "Si#1–O#8": 0.29, "Si#1–Hf#9": 0.16}, "isotopes_in_r²SCAN": [{"change": "¹³C in place of ¹²C at C#2", "wavenumber_cm⁻¹": 809, "shift_cm⁻¹": -3.9}, {"change": "³⁰Si in place of ²⁸Si at Si#1", "wavenumber_cm⁻¹": 812, "shift_cm⁻¹": -0.9}, {"change": "¹⁸O in place of ¹⁶O at O#6", "wavenumber_cm⁻¹": 797, "shift_cm⁻¹": -15.2}]}], "light_atoms_in_r²SCAN": [{"atom": "C#2", "neighbours_Å": {"O#3": 1.278, "O#4": 1.28, "Si#1": 1.859}, "principal_axes": [{"axis": "0.81 -0.39 0.44", "force_constant_eV/Å²": 64.7, "own_wavenumber_cm⁻¹": 1211, "quartiles_cm⁻¹": [810, 1440, 1440]}, {"axis": "0.28 0.91 0.30", "force_constant_eV/Å²": 60.0, "own_wavenumber_cm⁻¹": 1167, "quartiles_cm⁻¹": [520, 1400, 1400]}, {"axis": "0.52 0.12 -0.85", "force_constant_eV/Å²": 15.6, "own_wavenumber_cm⁻¹": 595, "quartiles_cm⁻¹": [450, 650, 690]}]}, {"atom": "Si#1", "neighbours_Å": {"O#5": 1.655, "O#6": 1.675, "O#7": 1.753, "C#2": 1.859, "O#8": 1.871, "Hf#9": 2.898}, "principal_axes": [{"axis": "0.58 0.51 0.64", "force_constant_eV/Å²": 48.1, "own_wavenumber_cm⁻¹": 684, "quartiles_cm⁻¹": [450, 630, 880]}, {"axis": "0.80 -0.52 -0.30", "force_constant_eV/Å²": 40.1, "own_wavenumber_cm⁻¹": 624, "quartiles_cm⁻¹": [340, 540, 880]}, {"axis": "-0.18 -0.68 0.71", "force_constant_eV/Å²": 19.5, "own_wavenumber_cm⁻¹": 436, "quartiles_cm⁻¹": [330, 360, 510]}]}], "bonds_by_method_Å": {"mean from C#2 to O#3 and O#4": {"r²SCAN": 1.279, "HSE06": 1.271, "PBEsol": 1.283, "RPBE": 1.285}, "mean from Si#1 to O#5 and O#6": {"r²SCAN": 1.665, "HSE06": 1.661, "PBEsol": 1.677, "RPBE": 1.676}}, "host_crystal": {"primitive_cell_Å": ["0.0000 5.0301 0.0000", "0.0000 0.0000 5.0588", "5.2461 0.0000 0.0000"], "supercell_matrices": {"96 sites": [[0, 0, 2], [1, 2, 0], [-2, 0, 1]]}}, "run_times": ["r²SCAN relaxation, force constants and local modes, in VASP, in the small cell (96 atoms): 4,206 s on 32 vCPUs (Intel Xeon).", "HSE06 relaxation and displacements, in VASP, in the small cell (96 atoms): 8,302 s on 32 vCPUs (Intel Xeon).", "PBEsol relaxation and displacements, in VASP, in the small cell (96 atoms): 1,262 s on 16 vCPUs (AMD EPYC).", "RPBE relaxation and displacements, in VASP, in the small cell (96 atoms): 2,708 s on 16 vCPUs (AMD EPYC).", "r²SCAN single point at another spin, in VASP, in the small cell (96 atoms): 193 s on 32 vCPUs (Intel Xeon)."]}